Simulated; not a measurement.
{"series": "Ordered monolayers: R–OH → RO* + ½ H₂; bare TiN(100); 3.20 molecules per nm²", "what_changes": "the tail", "about": "These values are gathered from the members' own records, and the series may have further members that aren't given here. A pair of members is compared in the methods that have both. The methods disagree on it if two put it in opposite orders, each by more than any stated margin, and it's otherwise too close to tell if one is within that margin. Signs are counted likewise. A percentage is null where the mean size is within the margin. Agreement between methods doesn't show that they're right.", "quantities": [{"quantity": "the energy of the equation, per molecule, in eV", "methods_and_checks": ["Plane-wave PAW DFT in VASP 6.6.1, at 0 K with no vibrations. rev-vdW-DF2 relaxed the structures, and r²SCAN+rVV10, optB88-vdW and BEEF-vdW are single points on those. These calculations missed our marks against measured monolayers, as their changes of work function are off by 69 to 87%, mostly too negative, and their energies are unchecked. A second, harder search of 55 random layers found a packing over 0.1 eV lower for 3 of them, by up to 0.3 eV (16%). It moved their changes of work function, which depend strongly on the packing, by about 0.14 eV (12%) on average, and by up to 1.6 eV."], "members": [{"member": "R = butyl", "rev-vdW-DF2": -1.61, "r²SCAN+rVV10": -1.82, "optB88-vdW": -1.88, "BEEF-vdW": -1.34}, {"member": "R = phenyl", "note": "A ring has leant over, and binds the metal through its own carbons, so its values are unlike an upright layer's, which in BEEF-vdW is often the lower.", "rev-vdW-DF2": -1.8, "r²SCAN+rVV10": -2.06, "optB88-vdW": -2.05, "BEEF-vdW": -1.43}, {"member": "R = octyl", "rev-vdW-DF2": -1.88, "r²SCAN+rVV10": -2.09, "optB88-vdW": -2.27, "BEEF-vdW": -1.62}, {"member": "R = 1H,1H,2H,2H-perfluorodecyl", "rev-vdW-DF2": -1.93, "r²SCAN+rVV10": -2.32, "optB88-vdW": -2.52, "BEEF-vdW": -1.93}, {"member": "R = dodecyl", "rev-vdW-DF2": -2.23, "r²SCAN+rVV10": -2.46, "optB88-vdW": -2.76, "BEEF-vdW": -1.87}, {"member": "R = octadecyl", "rev-vdW-DF2": -2.68, "r²SCAN+rVV10": -2.88, "optB88-vdW": -3.42, "BEEF-vdW": -2.31}], "agreement": {"margin": 0.1, "all methods": {"on_each_member's_sign": {"agree": 6, "disagree": 0}, "on_each_pair's_order": {"agree": 11, "disagree": 0, "too_close_to_tell": 4}}, "r²SCAN+rVV10 against rev-vdW-DF2": {"on_each_member's_sign": {"agree": 6, "disagree": 0}, "on_each_pair's_order": {"agree": 13, "disagree": 0, "too_close_to_tell": 2}, "mean_difference": -0.25, "mean_absolute_difference_as_percent_of_the_mean_size": 12.4, "mean_absolute_difference_in_changes_between_members_as_percent_of_their_mean_size": 16.7}, "optB88-vdW against rev-vdW-DF2": {"on_each_member's_sign": {"agree": 6, "disagree": 0}, "on_each_pair's_order": {"agree": 13, "disagree": 0, "too_close_to_tell": 2}, "mean_difference": -0.462, "mean_absolute_difference_as_percent_of_the_mean_size": 22.8, "mean_absolute_difference_in_changes_between_members_as_percent_of_their_mean_size": 53.1}, "BEEF-vdW against rev-vdW-DF2": {"on_each_member's_sign": {"agree": 6, "disagree": 0}, "on_each_pair's_order": {"agree": 11, "disagree": 0, "too_close_to_tell": 4}, "mean_difference": 0.272, "mean_absolute_difference_as_percent_of_the_mean_size": 13.4, "mean_absolute_difference_in_changes_between_members_as_percent_of_their_mean_size": 33.9}}}, {"quantity": "the change of work function, in eV", "methods_and_checks": ["Plane-wave PAW DFT in VASP 6.6.1, at 0 K with no vibrations. rev-vdW-DF2 relaxed the structures, and r²SCAN+rVV10, optB88-vdW and BEEF-vdW are single points on those. These calculations missed our marks against measured monolayers, as their changes of work function are off by 69 to 87%, mostly too negative, and their energies are unchecked. A second, harder search of 55 random layers found a packing over 0.1 eV lower for 3 of them, by up to 0.3 eV (16%). It moved their changes of work function, which depend strongly on the packing, by about 0.14 eV (12%) on average, and by up to 1.6 eV."], "members": [{"member": "R = butyl", "rev-vdW-DF2": 0.03, "r²SCAN+rVV10": 0.19, "optB88-vdW": 0.06, "BEEF-vdW": 0.15}, {"member": "R = phenyl", "note": "A ring has leant over, and binds the metal through its own carbons, so its values are unlike an upright layer's, which in BEEF-vdW is often the lower.", "rev-vdW-DF2": 0.88, "r²SCAN+rVV10": 1.08, "optB88-vdW": 0.92, "BEEF-vdW": 1.01}, {"member": "R = octyl", "rev-vdW-DF2": 0.1, "r²SCAN+rVV10": 0.26, "optB88-vdW": 0.14, "BEEF-vdW": 0.21}, {"member": "R = 1H,1H,2H,2H-perfluorodecyl", "rev-vdW-DF2": 0.82, "r²SCAN+rVV10": 1.0, "optB88-vdW": 0.86, "BEEF-vdW": 0.96}, {"member": "R = dodecyl", "rev-vdW-DF2": 0.08, "r²SCAN+rVV10": 0.25, "optB88-vdW": 0.12, "BEEF-vdW": 0.2}, {"member": "R = octadecyl", "rev-vdW-DF2": 0.19, "r²SCAN+rVV10": 0.36, "optB88-vdW": 0.23, "BEEF-vdW": 0.31}], "agreement": {"margin": 0.3, "all methods": {"on_each_member's_sign": {"agree": 2, "disagree": 0, "too_close_to_tell": 4}, "on_each_pair's_order": {"agree": 8, "disagree": 0, "too_close_to_tell": 7}}, "r²SCAN+rVV10 against rev-vdW-DF2": {"on_each_member's_sign": {"agree": 2, "disagree": 0, "too_close_to_tell": 4}, "on_each_pair's_order": {"agree": 8, "disagree": 0, "too_close_to_tell": 7}, "mean_difference": 0.173, "mean_absolute_difference_as_percent_of_the_mean_size": 49.5, "mean_absolute_difference_in_changes_between_members_as_percent_of_their_mean_size": 4.0}, "optB88-vdW against rev-vdW-DF2": {"on_each_member's_sign": {"agree": 2, "disagree": 0, "too_close_to_tell": 4}, "on_each_pair's_order": {"agree": 8, "disagree": 0, "too_close_to_tell": 7}, "mean_difference": 0.0383, "mean_absolute_difference_as_percent_of_the_mean_size": 11.0, "mean_absolute_difference_in_changes_between_members_as_percent_of_their_mean_size": 0.8}, "BEEF-vdW against rev-vdW-DF2": {"on_each_member's_sign": {"agree": 2, "disagree": 0, "too_close_to_tell": 4}, "on_each_pair's_order": {"agree": 8, "disagree": 0, "too_close_to_tell": 7}, "mean_difference": 0.123, "mean_absolute_difference_as_percent_of_the_mean_size": 35.2, "mean_absolute_difference_in_changes_between_members_as_percent_of_their_mean_size": 2.7}}}]}